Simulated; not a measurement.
{"property": "local vibrational modes of a defect", "host": "β-Ga₂O₃", "formula": "Ga2O3", "defect": "a vacancy of Ga paired with an interstitial H", "symbol": "v_Ga–H_i", "charge": "-1", "space_group_of_the_host": "C2/m", "series": ["Local modes of an interstitial H paired with another defect, in β-Ga₂O₃", "Local modes of v_Ga–H_i in β-Ga₂O₃, by charge", "Local modes of v_Ga–H_i(-1) across hosts"], "method": "Every value is calculated by DFT, and not measured, in the plane-wave PAW program VASP 6.6.1, and is in the meta-GGA r²SCAN unless it's under another method's name. The cell has 80 sites, on the lattice of r²SCAN in our DFT code, with one mean-value k-point, a cutoff of 500 eV and the PAW files Ga_d_GW, H_GW and O_GW_new. Its charge has a uniform background, and its forces no correction for that. Each run began with a rough one in PBEsol, from neutral atoms, whose mismatch in charge can set off a BRMIX warning there. The form and spin that it starts from were the lowest at this charge in HSE06, in a search of many sites, shapes and spins in our DFT code, on an earlier build, in which this charge is stable for some Fermi levels. That leaves out states whose carrier spreads into the host's bands. Such a search misses a lower form in about 4% of cases. r²SCAN relaxed that start, and moved the light atom (H#1) by ±0.02 Å along three axes. The other force constants began as the perfect supercell's in r²SCAN, with guessed springs for new bonds. Those that a local mode needs were then calculated, by further moves along it, until at least 95% of it lay along calculated moves. That analysis is by our own code. To compare methods, the screened hybrid HSE06 and the GGAs PBEsol and RPBE were each set to relax the defect in that cell, and to move it there along the highest of those modes, up to three (only the highest of a degenerate set), allowing for a small change in their shape. All keep that one lattice. Each method's own would change its values. A stretch's anharmonic levels solve Schrödinger's equation on r²SCAN's curve along that mode alone. That leaves out its coupling to bends, rotation and the neighbours' own motion, which matters most for H between two atoms or in a strong hydrogen bond. There is no dispersion term, spin–orbit coupling, temperature or zero-point expansion of the lattice.", "lab_check": "For modes of H, r²SCAN passed a check against 43 measured lines, mostly stretches, in Si, Ge, III–V and II–VI compounds and oxides. Taking the anharmonic fundamental where one is given, it was 3.3% off on average and 12% at worst, and its changes between defects in one host were 15% off, with the right sign in all 61 that were over 3%. Ten of those stretches have only a harmonic value, which was 5% too high on average. With the same anharmonic shifts, HSE06 was about 4% off (mostly too high), PBEsol 6% (mostly too low) and RPBE 3%. Over both H and heavier atoms, 45 isotope shifts were 4.6% off. Most of the measured lines were read in abstracts, reviews and tables, and no mode in a gap of the host's bands was among them.", "known_error": "In 95 defects in oxides, nitrides and other crystals with wide gaps, a cell of about twice this size changed local modes by 0.5% on average and 2.6% at most, but for one that relaxed otherwise. A 2×2×2 k-mesh changed those of about 120 defects by 0.2% on average and 3% at most. Harder PAW files at 950 eV changed 115 defects' modes by 0.5% on average and 7% at most. Moving every atom changed three defects' by at most 0.2%. A mode near a band's edge can count as local in one cell and not in another, and one can be missed if it's weakly localised, above all in a gap, or if it lies mostly on a displaced neighbour. Under 1,000 cm⁻¹ HSE06's values, which come from its forces, are now and then rough. ", "definitions": "A local mode here lies outside the perfect crystal's phonon bands (over 1% above their top, or in a gap and 2.5% clear of them), and has at least 30% of its kinetic energy on the light atoms and their neighbours. The defect's other atoms may have modes of their own, which are given apart, and only where they were calculated and lie over 2% above the bands. The point group is that of the atoms within about 3 Å of the defect, to 0.05 Å. Modes that it makes degenerate are given as one, at their mean, since the cell's shape and its k-points can split them, and can lower the point group too. Wavenumbers are harmonic unless they're called anharmonic, and are for each element's commonest isotope. Whether a mode shows in infrared absorption or Raman scattering isn't calculated. A light atom's force constants and own wavenumbers are with every other atom held, along its three principal axes, and aren't lines of a spectrum. Its quartiles are those of the wavenumbers among which its kinetic energy along that axis is shared once all atoms move. Inside the host's bands these are rough, since they rest mostly on the perfect crystal's force constants, and are no sharp lines. A small v is a vacancy.", "structure_in_r²SCAN": {"shape": "One Ga lies between the sites, with 6 O at 1.95 to 2.04 Å. One H lies between the sites, with 1 O at 0.97 Å. A 4-fold site of Ga is empty, 1.86 Å from the Ga and 0.98 Å from the H. A 4-fold site of Ga is empty, 1.75 Å from the Ga and 4.52 Å from the H. The two empty sites are 3.61 Å apart. Those two atoms are 2.79 Å apart.", "point_group": "Cs", "atoms_Å": {"H#1": "0.000 0.000 0.000", "O#2": "-0.493 0.008 -0.841", "Ga#3": "0.687 0.009 2.703", "O#4": "0.994 -1.393 1.325", "O#5": "1.895 0.003 6.124"}, "largest_force_left_eV/Å": 0.009}, "electrons_in_r²SCAN": {"net_spin_μB": 1, "moments_in_the_atoms'_spheres_μB": {"O#5": 0.75}, "least_gap_within_one_spin_at_the_k_point_eV": 1.07, "energies_of_other_net_spins_above_it_unrelaxed_eV": {"3 μB": 4.0}}, "top_of_the_host's_phonon_bands_in_r²SCAN": "809 cm⁻¹, from the force constants of a perfect cell of 170 sites. Those lack the long-range field of the longest longitudinal optical waves, which may lie higher, or in a gap. Without that field a gap among the optical bands can also close, and a mode in it then isn't listed.", "local_modes": [{"r²SCAN_wavenumber_cm⁻¹": 3577, "degeneracy": 1, "lies": "342% above the host's phonon bands", "motion": "It mainly stretches O#2–H#1.", "shares_of_its_kinetic_energy": {"H#1": 0.94, "O#2": 0.06}, "moves_for_a_longest_of_1": {"H#1": "0.49 -0.01 0.87", "O#2": "-0.03 0.00 -0.05"}, "changes_of_bonds_with_those_moves": {"H#1–O#2": 1.06}, "isotopes_in_r²SCAN": [{"change": "D in place of H at H#1", "wavenumber_cm⁻¹": 2604, "shift_cm⁻¹": -973.0, "ratio_of_H's_to_D's": 1.374}, {"change": "¹⁸O in place of ¹⁶O at O#2", "wavenumber_cm⁻¹": 3565, "shift_cm⁻¹": -11.6}], "anharmonic_in_r²SCAN": {"fundamental_cm⁻¹": 3391, "change_from_the_harmonic_%": -5.2, "first_overtone_cm⁻¹": 6584, "fundamental_with_D_cm⁻¹": 2507, "ratio_of_H's_to_D's": 1.353, "change_in_O#2–H#1_in_Å_and_energy_in_eV": ["-0.254 2.901", "-0.127 0.495", "0.000 0.000", "0.127 0.268", "0.254 0.813", "0.381 1.401", "0.508 1.927"]}, "by_method_cm⁻¹": {"r²SCAN": 3577, "HSE06": 3655, "PBEsol": 3390, "RPBE": 3488}, "methods'_range_as_%_of_their_mean": 7.5}, {"r²SCAN_wavenumber_cm⁻¹": 930, "degeneracy": 1, "lies": "15% above the host's phonon bands", "motion": "H#1 moves across its bond to O#2: a bend, or wag.", "shares_of_its_kinetic_energy": {"H#1": 0.84, "O#2": 0.12}, "moves_for_a_longest_of_1": {"H#1": "0.01 -1.00 -0.02", "O#2": "0.00 0.09 0.00"}, "isotopes_in_r²SCAN": [{"change": "D in place of H at H#1", "no_value": "It then mixes with other modes, or no longer counts as local."}, {"change": "¹⁸O in place of ¹⁶O at O#2", "wavenumber_cm⁻¹": 924, "shift_cm⁻¹": -6.0}], "by_method_cm⁻¹": {"r²SCAN": 930, "HSE06": 954, "PBEsol": 874, "RPBE": 885}, "methods'_range_as_%_of_their_mean": 8.7}], "light_atoms_in_r²SCAN": [{"atom": "H#1", "neighbours_Å": {"O#2": 0.975}, "nearest_N_O_or_F_that_it_faces": "O#4, at 2.16 Å from it and 2.98 Å from O#2, with an angle of 140° at the H", "principal_axes": [{"axis": "-0.49 0.01 -0.87", "force_constant_eV/Å²": 44.7, "own_wavenumber_cm⁻¹": 3473, "quartiles_cm⁻¹": [3580, 3580, 3580]}, {"axis": "-0.01 1.00 0.01", "force_constant_eV/Å²": 2.83, "own_wavenumber_cm⁻¹": 874, "quartiles_cm⁻¹": [930, 930, 930]}, {"axis": "0.87 0.02 -0.49", "force_constant_eV/Å²": 1.81, "own_wavenumber_cm⁻¹": 698, "quartiles_cm⁻¹": [690, 730, 770]}], "harmonic_zero_point_energy_saved_by_D_meV": 89}], "bonds_by_method_Å": {"H#1–O#2": {"r²SCAN": 0.975, "HSE06": 0.97, "PBEsol": 0.991, "RPBE": 0.981}, "H#1···O#4": {"r²SCAN": 2.164, "HSE06": 2.171, "PBEsol": 2.115, "RPBE": 2.112}}, "host_crystal": {"primitive_cell_Å": ["0.0000 3.0398 0.0000", "-1.3888 0.0000 5.6410", "6.1283 -1.5199 0.0022"], "supercell_matrices": {"80 sites": [[-1, 1, -1], [2, 0, -1], [-3, -1, -1]]}}, "run_times": ["r²SCAN relaxation, force constants and local modes, in VASP, in the small cell (80 atoms): 3,297 s on 16 vCPUs (AMD EPYC).", "HSE06 relaxation and displacements, in VASP, in the small cell (80 atoms): 4,937 s on 32 vCPUs (AMD EPYC).", "PBEsol relaxation and displacements, in VASP, in the small cell (80 atoms): 1,296 s on 16 vCPUs (AMD EPYC).", "RPBE relaxation and displacements, in VASP, in the small cell (80 atoms): 1,998 s on 16 vCPUs (AMD EPYC).", "r²SCAN single point at another spin, in VASP, in the small cell (80 atoms): 246 s on 16 vCPUs (AMD EPYC)."]}